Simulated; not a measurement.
{"formula": "Al2B24C", "space_group": "Pnn2", "property": "pair of antisites", "of": {"defect": "Al and B on each other's sites", "charge": 0}, "method": {"name": "r²SCAN supercell, relaxed in a fixed cell", "program": "dft", "known_error": "It wasn't checked against measurement; in our tests larger cells changed it by up to 0.52 eV, and may change it by more where the two atoms aren't neighbours or leave their sites."}, "notes": ["An element's sites are numbered in the order in which the structure lists them."], "structure": {"cell": {"a": 8.886, "b": 8.892, "c": 5.09}, "sites": [["Al", "2a", 0, 0, 0], ["Al", "2b", 0, 0.5, 0.3148], ["B", "4c", 0.0813, 0.2381, 0.9747], ["B", "4c", 0.0818, 0.3286, 0.6552], ["B", "4c", 0.0872, 0.779, 0.1459], ["B", "4c", 0.0927, 0.6942, 0.4731], ["B", "4c", 0.12, 0.1326, 0.6813], ["B", "4c", 0.1252, 0.887, 0.4396], ["B", "4c", 0.1749, 0.4233, 0.9601], ["B", "4c", 0.1886, 0.5981, 0.1436], ["B", "4c", 0.2287, 0.0953, 0.9736], ["B", "4c", 0.2312, 0.9263, 0.1452], ["B", "4c", 0.2416, 0.2553, 0.4727], ["B", "4c", 0.249, 0.7659, 0.6455], ["C", "2a", 0, 0, 0.5724]], "relaxed_in": "r²SCAN", "starting_structure": "a guess, made by putting other elements into another crystal's structure, and relaxing or resizing it with learned potentials"}, "values": {"energy_to_exchange_two_nearby_atoms_eV": null}, "ground_state": {"method": "r²SCAN", "program": "dft", "energy_above_hull_meV_per_atom": 57, "magnetic_order": "none"}, "notes_on_the_results": {"notes": ["Its energy isn't settled. Of the 11 atoms over 4.9 Å away, it moves 1 by more than the 0.5 Å that is allowed. The largest such move is Al's 0.99 Å, so the supercell may be too small for it, or the crystal unstable. The crystal itself has a lower form, into which the defect lets it relax. With both atoms back on their own sites, the supercell of 108 atoms relaxes to 3 meV per atom under the crystal, or 0.37 eV in all. There Al has moved furthest, by 0.85 Å, and to within 0.1 Å the space group is P1. In a metal, so small a gain may come from the sampling of k-points. In a supercell of 108 atoms that repeats every 10.2 Å, the calculation gave −0.99 eV for the exchange of Al2–B4 (4.69 Å). The swap is set against the supercell relaxed without it, which lies 0.37 eV under the undistorted crystal. A lone swap's energy in this crystal may be very different, so nothing here counts as a value. A learned potential (PET-OMat) gave DFT its first guess. Al2–B8 (2.08 Å), another Al2–B8 (2.08 Å), Al2–B4 (2.08 Å), another Al2–B4 (2.08 Å), Al1–B1 (2.24 Å) and another Al1–B1 (2.24 Å) don't count, since on relaxing one of the two atoms goes back to its own site.", "The remaining notes are on the crystal's structure and ground state.", "The crystal's relaxation began in space group Pc with 54 atoms in the primitive cell, and ended within 0.03 Å of the higher symmetry of space group Pnn2.", "The ground state's Fermi level lies about 0.7 eV above a gap of about 2.3 eV, with 4 electrons between them for every 54 atoms."]}, "run_times": {"this_property": ["The learned potential PET-OMat, relaxations of a supercell with an antisite pair, 2 runs (108 atoms): 2.0 min (16 defect positions) and 6.7 min (62 defect positions) on 16 vCPUs.", "r²SCAN relaxation in a fixed cell, 31 runs (108 atoms, 3×3×3 k-mesh): from 65 s (15 steps) to 4.3 min (23 steps) on 16 vCPUs, summing to 70 min.", "r²SCAN single point, 14 runs: from 18 s (54 atoms, 54 k-points) to 10 min (108 atoms, 192 k-points) on 16 vCPUs (Intel Xeon), summing to 73 min.", "Together these used 41 vCPU-hours.", "Its runs, timed or not, include those on the perfect crystal."]}}